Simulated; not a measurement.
{"formula": "La8ZnIn3", "space_group": "Cmc2_1", "property": "Bader charges", "method": {"name": "r²SCAN, with Bader's analysis of the density", "program": "our DFT code", "known_error": "In our tests on over 100 crystals, our DFT code's and VASP's mean charges of an element differed by 0.01 e in the median, and by about 0.3 e at most, in perchlorates, where our DFT code's match a calculation with all the electrons."}, "notes": ["Sites are numbered by element in the order of the structure's list, and are given only where an element's atoms differ by 0.05 e or more.", "A Bader charge is not an oxidation state: in a salt it's usually smaller, and in an alloy it also counts how the atoms share the space.", "Our own script averages the atoms' charges, and gives any maximum of the density on a bond between two like atoms of a non-metal or metalloid to those atoms.", "Electrons between the atoms, as in an electride, count as an atom's unless the density has a maximum there."], "structure": {"cell": {"a": 11.133, "b": 19.484, "c": 7.096}, "sites": [["La", "4a", 0, 0.0059, 0], ["La", "4a", 0, 0.1697, 0.2364], ["La", "4a", 0, 0.3331, 0.8188], ["La", "4a", 0, 0.4718, 0.4745], ["La", "8b", 0.2145, 0.2679, 0.4753], ["La", "8b", 0.2451, 0.4142, 0.2219], ["Zn", "4a", 0, 0.3317, 0.2577], ["In", "4a", 0, 0.1672, 0.7318], ["In", "8b", 0.2491, 0.0815, 0.228]], "relaxed_in": "r²SCAN", "starting_structure": "a guess, made by putting other elements into another crystal's structure, and relaxing or resizing it with learned potentials"}, "values": {"mean_charges_e": {"La": 0.87, "Zn": -1.61, "In": -1.79}, "charges_of_unlike_sites_e": {"La1": 0.88, "La2": 0.94, "La3": 1.0, "La4": 0.79, "La5": 0.77, "La6": 0.92}, "mean_basin_volumes_Å3": {"La": 28.8, "Zn": 31.9, "In": 40.7}}, "ground_state": {"method": "r²SCAN", "program": "our DFT code", "energy_above_hull_meV_per_atom": 0, "magnetic_order": "none"}, "run_times": {"this_property": ["Our DFT code, r²SCAN single point with Bader charges (24 atoms, 120 k-points): 41 s on 16 vCPUs (AMD EPYC)."]}}